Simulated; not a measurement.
{"formula": "GdVOSe2", "space_group": "C2/m", "property": "band gap", "method": {"name": "HSE06, without phonons or spin–orbit coupling", "program": "dft", "known_error": "In our tests on 44 magnetic insulators of 3d metals, HSE06 missed the measured gap, mostly an edge of absorption, by 0.7 eV on average, and was usually too wide."}, "notes": ["Whether the gap is direct is judged in the zone of the magnetic cell, which is twice as large as the crystal's primitive cell and folds its bands.", "HSE06 can hold up moments and open a false gap in a compound that is really a metal, as many with one d electron or a mixed valence are.", "HSE06 with spin–orbit coupling isn't set up here for magnets.", "The remaining notes are on the crystal's structure and ground state.", "r²SCAN can give a metal moments that are too large, or that the real one lacks, and can choose the wrong order."], "caution": "The crystal's structure or ground state is in some doubt; see the notes after the results.", "structure": {"cell": {"a": 11.608, "b": 3.747, "c": 8.38, "beta": 91.98}, "sites": [["Gd", "4i", 0.2277, 0, 0.3113], ["V", "2a", 0, 0, 0], ["V", "2d", 0, 0.5, 0.5], ["O", "4i", 0.3346, 0, 0.5576], ["Se", "4i", 0.0537, 0, 0.703], ["Se", "4i", 0.3547, 0, 0.9554]], "relaxed_in": "r²SCAN", "starting_structure": "a guess, made by putting other elements into another crystal's structure, and relaxing or resizing it with learned potentials"}, "values": {"band_gap_eV": 0.58, "gap_type": "indirect, but nearly direct", "least_direct_gap_eV": 0.59, "band_gap_with_spin_orbit_eV": null}, "ground_state": {"method": "r²SCAN", "program": "dft", "energy_above_hull_meV_per_atom": 38, "band_gap_eV": 0.0, "magnetic_order": "antiferromagnetic"}, "notes_on_the_results": {"notes": ["The structure was relaxed as a metal's, since r²SCAN leaves it no gap.", "The remaining notes are on the crystal's structure and ground state.", "The ground state's bands, in r²SCAN, touch or overlap only slightly, and that functional can close a real gap."]}, "run_times": {"this_property": ["HSE06 single point with band energies, 3 runs (20 atoms, 48 k-points, spin-polarised): from 82 s to 2.8 min (both of those: bands at 7 k-points) on 32 vCPUs, summing to 6.4 min.", "PBEsol+U single point, 4 runs (20 atoms, 6 k-points, spin-polarised): 11 to 14 s each on 4 vCPUs (AMD EPYC), summing to 52 s.", "PBEsol+U search for the lowest filling of the orbitals (20 atoms, 6 k-points, spin-polarised, light settings): 2.2 min on 4 vCPUs (AMD EPYC).", "Together these used 3.6 vCPU-hours."]}}